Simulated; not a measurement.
{"reaction": "PtF6 + Al(N(CH3)2)3 → Pt(N(CH3)2)F5 + Al(N(CH3)2)2F", "what": "Exchange of ligands in the gas: F on Pt changes places with N(CH3)2 on the Al of Al(N(CH3)2)3.", "about": "One reaction of two uncharged molecules in the gas. The first is a precursor for atomic layer or chemical vapour deposition, a fragment of one or the product of its earlier exchanges, and the other a co-reactant, etchant, by-product or radical that it may meet. Such reactions run where doses overlap, and are only analogues of those on a surface. The reaction was listed by rule, so the same pair may react faster in another way, and its molecules may never have been made. Each is taken as a monomer, though some, such as BH3 and many of Al's, dimerise. Formulas show which atoms are joined, and no multiple bonds.", "method": {"program": "PySCF 2.15.1, in Gaussian basis sets with density fitting. Elements beyond Kr have scalar-relativistic core potentials, and lighter ones no relativity.", "search": "The learned potential OrbMol-v2 searched each molecule's shapes, conformers and spins. It sought the path from random guesses with the bonds half made, and by drawing the free molecules together, and followed each saddle down on both sides. Isomers of one complex are taken to interconvert freely.", "structures": "The lowest few forms of each molecule and the lowest path's saddles were relaxed in ωB97X-D3(BJ), in def2-TZVP with def2-SVP on C and H. So were that path's intermediates, and the reactants' complex and the deepest one where the potential binds them by over 34 kJ/mol, in one whole spin. That functional also gave the harmonic vibrations (by finite differences), the dipoles, the Mayer bond orders and the Hirshfeld charges, whose free atoms are spherical, spin-restricted Hartree–Fock ones.", "energies": "Single points on those structures in def2-TZVPD, with no counterpoise correction. ωB97M-V is the main method, and each molecule has the spin that is lowest in it. Open shells are unrestricted, and so is a singlet saddle, pair's complex or molecule with a partly filled d shell, where ωB97X-D3(BJ) finds that lower. Those states were tested for stability only in that functional, from which the others start. The d⁰ molecules of Cr, Ru and Os were tested too, unless a doubt says otherwise, but are taken as open shells only where all four functionals prefer that by 8 kJ/mol or more, since exact exchange favours it. Other singlet molecules are restricted and untested. r²SCAN has no exact exchange, and usually puts barriers too low. Spin–orbit coupling is left out, but for the levels of free O, OH and halogen atoms, which are from separate first-order PBE0 runs in our DFT code.", "thermal_terms": "Ideal gases at 1 bar, of rigid rotors with unscaled harmonic vibrations, each in one conformer. The entropy of modes under about 100 cm⁻¹ is damped by Grimme's formula. All the methods share these terms.", "rates": "Transition-state theory from the free reactants over each saddle, with Eckart's tunnelling. That is in series with their meeting, as hard spheres 5 Å across, and with the products' parting, by detailed balance with such a meeting (or for a single product, with its falling apart at kT/h). They're forward rates, in the limit of high pressure, with any complex in a steady state. An error of 10 kJ/mol changes one eightfold at 300 °C. The shared entropies' error can be tenfold too, and isn't in the spread."}, "known_errors": ["Against measurements on small molecules, ωB97M-V missed three of our five marks. Its reaction enthalpies are off by 7 kJ/mol on average (8%) in 27 cases with no transition metal, which passed, and by 20 (24%) in 14 with one, which missed. Its 16 rates of abstraction are off threefold on average, which passed. Its 12 other rates are off twentyfold, and their changes between like cases by 106%, which missed. The worst are its only two of transition metals: Ti(NMe2)4 with NH3 is ten million times too slow, for no known reason, and Fe(CO)4 with H2, which changes spin, 20,000 times too fast. Its 20 activation energies are off by 7 kJ/mol (42%), which missed. In that order CCSD(T), which lacks that Ti case, is off by 6%, 16%, elevenfold, eightfold and 21%. Four more cases have no calculated rate. Nearly all the rates are of silanes and germanes, and none is of Mo, W, Ru, Rh or Ir, nor of an exchange between centres, a silylation, an addition to an oxo or a transfer of O.", "In 47 random cases with a rate, most of them small, a separate search from other random starts gave one over ten times higher in 1 (2%), by 300,000 times, and over ten times lower in 2.", "DFT refines only the potential's lowest saddle for a stage, unless that fails. "], "molecules": {"PtF6": {"spin": "triplet", "other_spins_over_it_kJ_mol": {"singlet, as one determinant that mixes spins (⟨S²⟩ is 1.00 in ωB97M-V), so the pure spin's gap can be twice this": {"ωB97M-V": 18.5, "PW6B95-D3(BJ)": 15.6, "PBE0-D3(BJ)": 16.4, "r²SCAN-D4": 15.9}}, "reacting_bonds": ["Pt–F 1.82 Å, order 0.93"], "charges_e": ["Pt +1.05"], "dipole_D": 0.0, "symmetry_number": 24}, "Al(N(CH3)2)3": {"spin": "singlet", "reacting_bonds": ["Al–N 1.78 Å, order 1.11"], "charges_e": ["Al +0.58"], "dipole_D": 0.0, "symmetry_number": 6}, "Pt(N(CH3)2)F5": {"spin": "singlet", "other_spins_over_it_kJ_mol": {"triplet": {"ωB97M-V": 13.0, "PW6B95-D3(BJ)": 18.9, "PBE0-D3(BJ)": 13.6, "r²SCAN-D4": 20.2}}, "reacting_bonds": ["Pt–N 1.91 Å, order 0.96"], "charges_e": ["Pt +0.86"], "dipole_D": 9.55, "symmetry_number": 2}, "Al(N(CH3)2)2F": {"spin": "singlet", "reacting_bonds": ["Al–F 1.66 Å, order 1.05"], "charges_e": ["Al +0.64"], "dipole_D": 2.02, "symmetry_number": 2}}, "reaction_enthalpy_at_298_K_kJ_mol": {"ωB97M-V": -432.1, "PW6B95-D3(BJ)": -421.9, "PBE0-D3(BJ)": -407.1, "r²SCAN-D4": -379.1, "range": "53.0 kJ/mol, 13% of their mean size", "signs": "agree"}, "of_which_zero_point_kJ_mol": -3.7, "reaction_entropy_at_298_K_J_mol_K": 21.5, "ωB97M-V_reaction_free_energy_at_1_bar_kJ_mol": {"100 °C": -440.3, "200 °C": -442.8, "300 °C": -445.4, "400 °C": -448.1}, "paths": [{"whole_spin": "singlet", "tries": 336, "path": "None was found, which doesn't show that the reaction is slow."}, {"whole_spin": "triplet", "tries": 280, "path": "The lowest found. A lower one may exist.", "stages": [{"saddle_between": "the reactants' complex and the products' complex, by descents in DFT", "imaginary_mode_cm-1": "59i", "enthalpy_over_the_free_reactants_at_298_K_kJ_mol": {"ωB97M-V": -564.6, "PW6B95-D3(BJ)": -553.1, "PBE0-D3(BJ)": -515.6, "r²SCAN-D4": -473.9, "range": "90.7 kJ/mol, 17% of their mean size", "signs": "agree"}, "of_which_zero_point_kJ_mol": -6.5, "entropy_at_298_K_J_mol_K": -138.3, "parting": ["Pt–F 3.44 Å, order 0.00", "Al–N 2.01 Å, order 0.70"], "forming": ["Pt–N 3.24 Å, order 0.02", "Al–F 1.69 Å, order 1.01"], "other_bonds_between_the_two": ["F–Al 1.82 Å, order 0.61"], "charge_on_the_first_reactants_atoms_e": -0.72, "spin_on_them": 0.02, "structure_Å": "Pt 0.00 0.00 0.00; F 0.48 -1.78 -0.12; F 1.79 0.23 0.96; F 0.17 2.51 2.35; F -0.76 -0.35 1.74; F -1.67 -0.10 -0.82; F 0.77 0.49 -1.68; Al 1.63 1.73 1.98; C 0.40 0.72 4.53; H -0.58 0.42 4.11; H 0.59 0.15 5.45; H 0.34 1.79 4.73; N 1.39 0.45 3.52; C 1.98 -0.85 3.55; H 1.28 -1.55 3.05; H 2.15 -1.21 4.58; H 2.92 -0.86 2.98; C 2.79 2.44 -0.73; H 3.17 1.43 -0.60; H 2.38 2.53 -1.75; H 3.61 3.17 -0.62; N 1.75 2.72 0.23; C 1.21 4.06 0.11; H 0.41 4.22 0.84; H 2.01 4.81 0.27; H 0.83 4.21 -0.92; C 3.31 3.87 2.84; H 2.31 4.27 3.09; H 3.74 4.52 2.04; H 3.95 4.00 3.73; N 3.22 2.49 2.44; C 4.51 1.92 2.10; H 5.20 1.94 2.96; H 4.40 0.87 1.78; H 5.01 2.47 1.27"}], "lowest_complexes_found": [{"what": "the products' complex", "enthalpy_over_the_free_reactants_at_298_K_kJ_mol": {"ωB97M-V": -801.8, "PW6B95-D3(BJ)": -788.6, "PBE0-D3(BJ)": -759.5, "r²SCAN-D4": -718.1, "range": "83.7 kJ/mol, 11% of their mean size", "signs": "agree"}, "entropy_at_298_K_J_mol_K": -148.4, "parting": ["Pt–F 3.73 Å, order 0.00", "Al–N 3.53 Å, order 0.00"], "forming": ["Pt–N 1.97 Å, order 0.77", "Al–F 1.69 Å, order 1.02"], "other_bonds_between_the_two": ["F–Al 1.91 Å, order 0.55", "F–Al 1.85 Å, order 0.61"], "charge_on_the_first_reactants_atoms_e": -0.83, "spin_on_them": 0.08}, {"what": "an intermediate that of the reacting bonds has only the old Al–N and the new Al–F, off the path that was found", "enthalpy_over_the_free_reactants_at_298_K_kJ_mol": {"ωB97M-V": -687.4, "PBE0-D3(BJ)": -618.0, "r²SCAN-D4": -567.0, "range": "120.4 kJ/mol, 19% of their mean size", "signs": "agree"}, "entropy_at_298_K_J_mol_K": -113.2, "parting": ["Pt–F 4.41 Å, order 0.00", "Al–N 2.05 Å, order 0.52"], "forming": ["Pt–N 3.31 Å, order 0.00", "Al–F 1.72 Å, order 1.01"], "other_bonds_between_the_two": ["F–Al 1.84 Å, order 0.66", "F–Al 1.82 Å, order 0.67"], "charge_on_the_first_reactants_atoms_e": -1.19, "spin_on_them": 0.98}, {"what": "the reactants' complex", "enthalpy_over_the_free_reactants_at_298_K_kJ_mol": {"ωB97M-V": -665.2, "PW6B95-D3(BJ)": -657.2, "PBE0-D3(BJ)": -610.3, "r²SCAN-D4": -567.8, "range": "97.4 kJ/mol, 16% of their mean size", "signs": "agree"}, "entropy_at_298_K_J_mol_K": -167.0, "parting": ["Pt–F 2.04 Å, order 0.36", "Al–N 2.02 Å, order 0.54"], "forming": ["Pt–N 3.93 Å, order 0.00", "Al–F 1.88 Å, order 0.56"], "other_bonds_between_the_two": ["F–Al 1.91 Å, order 0.57", "F–Al 1.91 Å, order 0.57"], "charge_on_the_first_reactants_atoms_e": -0.72, "spin_on_them": 0.02}]}], "rates": {"whole_spin": "triplet", "caution": "Some of these results are doubtful; see the notes after them.", "°C": [100, 200, 300, 400], "log10_rate_constant_cm3_per_molecule_and_s": {"ωB97M-V": [-9.7, -9.6, -9.6, -9.5], "PW6B95-D3(BJ)": [-9.7, -9.6, -9.6, -9.5], "PBE0-D3(BJ)": [-9.7, -9.6, -9.6, -9.5], "r²SCAN-D4": [-9.7, -9.6, -9.6, -9.5], "range": [0.0, 0.0, 0.0, 0.0]}, "ωB97M-V_log10_chance_per_collision": [0.0, 0.0, 0.0, 0.0], "ωB97M-V_limited_at_300_°C_by": "the reactants' meeting, so this is only a ceiling, and the need to line up can make the real rate far lower", "ωB97M-V_tunnelling_factor_at_the_highest_saddle": [1.0, 1.0, 1.0, 1.0], "notes_on_the_results": {"caution": ["The singlet path has no rate, and may lie lower."]}}, "doubts": ["An open 5d shell has strong spin–orbit coupling, which is left out, and can move these energies by tens of kJ/mol.", "Some of these results are doubtful; see the notes after them."], "notes_on_the_results": {"doubts": ["Pt(N(CH3)2)F5 mixes spins (⟨S²⟩ is 0.48 in ωB97M-V, for 0), so one determinant describes it poorly, and nothing was projected out.", "In ωB97X-D3(BJ) Pt(N(CH3)2)F5 has a singlet form at least 226 kJ/mol lower, in which one C–H bond has parted and a new H–F bond has formed, so it may not last.", "A complex mixes spins (⟨S²⟩ is 3.00 in ωB97M-V, for 2), so one determinant describes it poorly, and nothing was projected out.", "A complex didn't converge in PW6B95-D3(BJ).", "The rate is the triplet path's, which the products in their lowest spins can reach only by a change of spin. That crossing wasn't calculated, and can make it far slower, unless they can first form in that spin at little cost.", "Its highest saddle lies below the free reactants in electronic energy, where transition-state theory overstates the rate. No barrier was sought on the way into the complex before it.", "At 100 °C and 1 bar a complex's free energy in ωB97M-V is 305 kJ/mol under both the free reactants' and the products'. So once collisions have cooled it the pair can be held there, and the products may come far more slowly than this rate, which counts only free reactants.", "The singlet path has no rate, and may lie lower."]}, "run_times": ["search over shapes, conformers and spins, with the learned potential OrbMol-v2, 3 runs (7 to 20 atoms): 31 to 121 s each on 4 vCPUs (AMD EPYC, Intel Xeon).", "ωB97X-D3(BJ) relaxations and vibrations, and single points in four functionals, in PySCF, 2 runs (7 to 28 atoms): 1,302 to 4,288 s each on 16 vCPUs (AMD EPYC).", "search over shapes, conformers and spins, with the learned potential OrbMol-v2 (28 atoms): 123 s on 16 vCPUs (AMD EPYC).", "ωB97X-D3(BJ) relaxations and vibrations, and single points in four functionals, in PySCF, 2 runs (15 to 20 atoms): 693 to 3,836 s each on 8 vCPUs (AMD EPYC).", "search for a reaction's path, with the learned potential OrbMol-v2, 4 runs (35 atoms): 2,945 to 3,552 s each on 16 vCPUs (AMD EPYC).", "a saddle search in PySCF, with no result as it passed its time limit: 60,004 s on 32 vCPUs (AMD EPYC).", "a saddle search in PySCF, with no result as it passed its time limit: 60,004 s on 60 vCPUs (Intel Xeon).", "ωB97X-D3(BJ) saddle search and vibrations, and single points in four functionals, in PySCF (35 atoms): 41,208 s on 32 vCPUs (AMD EPYC).", "ωB97X-D3(BJ) relaxation of a complex, its vibrations, and single points in four functionals, in PySCF, 3 runs (35 atoms): 12,221 to 34,958 s each on 32 vCPUs (AMD EPYC, Intel Xeon)."]}